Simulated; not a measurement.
{"series": "Ordered monolayers: R–COOH → RCOO* + ½ H₂; bare Pd(111); 4.36 molecules per nm²", "what_changes": "the tail", "about": "These values are gathered from the members' own records, and the series may have further members that aren't given here. A pair of members is compared in the methods that have both. The methods disagree on it if two put it in opposite orders, each by more than any stated margin, and it's otherwise too close to tell if one is within that margin. Signs are counted likewise. A percentage is null where the mean size is within the margin. Agreement between methods doesn't show that they're right.", "quantities": [{"quantity": "the energy of the equation, per molecule, in eV", "methods_and_checks": ["Plane-wave PAW DFT in VASP 6.6.1, at 0 K with no vibrations. rev-vdW-DF2 relaxed the structures, and r²SCAN+rVV10, optB88-vdW and BEEF-vdW are single points on those. These calculations missed our marks against measured monolayers, as their changes of work function are off by 69 to 87%, mostly too negative, and their energies are unchecked. A second, harder search of 55 random layers found a packing over 0.1 eV lower for 3 of them, by up to 0.3 eV (16%). It moved their changes of work function, which depend strongly on the packing, by about 0.14 eV (12%) on average, and by up to 1.6 eV."], "members": [{"member": "R = butyl", "rev-vdW-DF2": -0.64, "r²SCAN+rVV10": -0.8, "optB88-vdW": -0.86, "BEEF-vdW": -0.2}, {"member": "R = phenyl", "rev-vdW-DF2": -0.61, "r²SCAN+rVV10": -0.79, "optB88-vdW": -0.82, "BEEF-vdW": -0.19}, {"member": "R = octyl", "rev-vdW-DF2": -0.9, "r²SCAN+rVV10": -1.06, "optB88-vdW": -1.25, "BEEF-vdW": -0.46}, {"member": "R = dodecyl", "rev-vdW-DF2": -1.24, "r²SCAN+rVV10": -1.43, "optB88-vdW": -1.73, "BEEF-vdW": -0.72}, {"member": "R = octadecyl", "rev-vdW-DF2": -1.78, "r²SCAN+rVV10": -1.98, "optB88-vdW": -2.49, "BEEF-vdW": -1.13}], "agreement": {"margin": 0.1, "all methods": {"on_each_member's_sign": {"agree": 5, "disagree": 0}, "on_each_pair's_order": {"agree": 9, "disagree": 0, "too_close_to_tell": 1}}, "r²SCAN+rVV10 against rev-vdW-DF2": {"on_each_member's_sign": {"agree": 5, "disagree": 0}, "on_each_pair's_order": {"agree": 9, "disagree": 0, "too_close_to_tell": 1}, "mean_difference": -0.178, "mean_absolute_difference_as_percent_of_the_mean_size": 17.2, "mean_absolute_difference_in_changes_between_members_as_percent_of_their_mean_size": 3.7}, "optB88-vdW against rev-vdW-DF2": {"on_each_member's_sign": {"agree": 5, "disagree": 0}, "on_each_pair's_order": {"agree": 9, "disagree": 0, "too_close_to_tell": 1}, "mean_difference": -0.396, "mean_absolute_difference_as_percent_of_the_mean_size": 38.3, "mean_absolute_difference_in_changes_between_members_as_percent_of_their_mean_size": 43.2}, "BEEF-vdW against rev-vdW-DF2": {"on_each_member's_sign": {"agree": 5, "disagree": 0}, "on_each_pair's_order": {"agree": 9, "disagree": 0, "too_close_to_tell": 1}, "mean_difference": 0.494, "mean_absolute_difference_as_percent_of_the_mean_size": 47.8, "mean_absolute_difference_in_changes_between_members_as_percent_of_their_mean_size": 18.4}}}, {"quantity": "the change of work function, in eV", "methods_and_checks": ["Plane-wave PAW DFT in VASP 6.6.1, at 0 K with no vibrations. rev-vdW-DF2 relaxed the structures, and r²SCAN+rVV10, optB88-vdW and BEEF-vdW are single points on those. These calculations missed our marks against measured monolayers, as their changes of work function are off by 69 to 87%, mostly too negative, and their energies are unchecked. A second, harder search of 55 random layers found a packing over 0.1 eV lower for 3 of them, by up to 0.3 eV (16%). It moved their changes of work function, which depend strongly on the packing, by about 0.14 eV (12%) on average, and by up to 1.6 eV."], "members": [{"member": "R = butyl", "rev-vdW-DF2": -1.25, "r²SCAN+rVV10": -1.15, "optB88-vdW": -1.19, "BEEF-vdW": -1.04}, {"member": "R = phenyl", "rev-vdW-DF2": -1.57, "r²SCAN+rVV10": -1.5, "optB88-vdW": -1.52, "BEEF-vdW": -1.37}, {"member": "R = octyl", "rev-vdW-DF2": -1.23, "r²SCAN+rVV10": -1.12, "optB88-vdW": -1.15, "BEEF-vdW": -1.0}, {"member": "R = dodecyl", "rev-vdW-DF2": -1.21, "r²SCAN+rVV10": -1.11, "optB88-vdW": -1.16, "BEEF-vdW": -0.98}, {"member": "R = octadecyl", "rev-vdW-DF2": -1.21, "r²SCAN+rVV10": -1.11, "optB88-vdW": -1.14, "BEEF-vdW": -0.98}], "agreement": {"margin": 0.3, "all methods": {"on_each_member's_sign": {"agree": 5, "disagree": 0}, "on_each_pair's_order": {"agree": 4, "disagree": 0, "too_close_to_tell": 6}}, "r²SCAN+rVV10 against rev-vdW-DF2": {"on_each_member's_sign": {"agree": 5, "disagree": 0}, "on_each_pair's_order": {"agree": 4, "disagree": 0, "too_close_to_tell": 6}, "mean_difference": 0.096, "mean_absolute_difference_as_percent_of_the_mean_size": 7.4, "mean_absolute_difference_in_changes_between_members_as_percent_of_their_mean_size": null}, "optB88-vdW against rev-vdW-DF2": {"on_each_member's_sign": {"agree": 5, "disagree": 0}, "on_each_pair's_order": {"agree": 4, "disagree": 0, "too_close_to_tell": 6}, "mean_difference": 0.062, "mean_absolute_difference_as_percent_of_the_mean_size": 4.8, "mean_absolute_difference_in_changes_between_members_as_percent_of_their_mean_size": null}, "BEEF-vdW against rev-vdW-DF2": {"on_each_member's_sign": {"agree": 5, "disagree": 0}, "on_each_pair's_order": {"agree": 4, "disagree": 0, "too_close_to_tell": 6}, "mean_difference": 0.22, "mean_absolute_difference_as_percent_of_the_mean_size": 17.0, "mean_absolute_difference_in_changes_between_members_as_percent_of_their_mean_size": null}}}]}